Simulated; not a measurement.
{"formula": "La3YSe6", "space_group": "Pnnm", "property": "band gap", "method": {"name": "HSE06, without phonons or spin–orbit coupling, but for the values that name the coupling", "program": "dft", "known_error": "In our tests on 150 semiconductors to which it gave 1 to 4 eV, HSE06 missed the measured gap by 0.3 eV on average, and was up to about 1 eV too narrow in ionic ones."}, "notes": ["In our tests on 16 gaps under 4 eV, HSE06 with the coupling was 0.2 eV narrower than measured on average, and it can be 1 eV narrower in an ionic crystal."], "structure": {"cell": {"a": 14.75, "b": 17.788, "c": 4.187}, "sites": [["La", "4g", 0.2498, 0.1012, 0], ["La", "4g", 0.3184, 0.8487, 0], ["La", "4g", 0.4521, 0.2811, 0], ["Y", "2a", 0, 0, 0], ["Y", "2c", 0, 0.5, 0], ["Se", "4g", 0.1047, 0.2463, 0], ["Se", "4g", 0.1246, 0.8872, 0], ["Se", "4g", 0.1862, 0.7096, 0], ["Se", "4g", 0.1897, 0.4763, 0], ["Se", "4g", 0.4066, 0.579, 0], ["Se", "4g", 0.4768, 0.1066, 0]], "relaxed_in": "r²SCAN+rVV10", "starting_structure": "a guess, made by putting other elements into another crystal's structure, and relaxing or resizing it with learned potentials"}, "values": {"band_gap_eV": 1.08, "gap_type": "direct", "valence_top_at": "Γ", "conduction_bottom_at": "Γ", "least_direct_gap_eV": 1.08, "band_gap_with_spin_orbit_eV": 1.02}, "ground_state": {"method": "r²SCAN+rVV10", "program": "dft", "energy_above_hull_meV_per_atom": 0, "band_gap_eV": 0.76, "magnetic_order": "none"}, "notes_on_the_results": {"notes": ["The gap with spin–orbit coupling is HSE06's, less the 0.06 eV that the coupling takes from the gap in r²SCAN on this structure."]}, "run_times": {"this_property": ["HSE06 single point with band energies (40 atoms, 6 k-points, bands at 3 k-points): 96 s on 32 vCPUs (Intel Xeon).", "r²SCAN single point (40 atoms, 8 k-points): 72 s on 4 vCPUs (Intel Xeon).", "r²SCAN single point (40 atoms, 40 k-points): 17 s on 16 vCPUs (AMD EPYC).", "r²SCAN single point with band energies, 2 runs (40 atoms, 24 k-points): 18 s (bands at 5 k-points) and 55 s (bands at 68 k-points) on 16 vCPUs (AMD EPYC).", "r²SCAN+SOC single point with band energies (40 atoms, 20 k-points, with a search for the band edges over many further k-points): 2.0 min on 16 vCPUs (Intel Xeon).", "Together these used 1.9 vCPU-hours.", "Of these, the runs added for a study of the band edges with spin–orbit coupling (methods run: r²SCAN, r²SCAN+SOC) used 61 vCPU-minutes.", "A calculation may also rest on runs that weren't added for it."]}}